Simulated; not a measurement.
{"reaction": "Mo(CO)5 + H2S → MoH(SH)(CO)5", "what": "Oxidative addition in the gas: the metal inserts into the S–H bond of H2S.", "about": "One reaction of two uncharged molecules in the gas. The first is a precursor for atomic layer or chemical vapour deposition, a fragment of one or the product of its earlier exchanges, and the other a co-reactant, etchant, by-product or radical that it may meet. Such reactions run where doses overlap, and are only analogues of those on a surface. The reaction was listed by rule, so the same pair may react faster in another way, and its molecules may never have been made. Each is taken as a monomer, though some, such as BH3 and many of Al's, dimerise. Formulas show which atoms are joined, and no multiple bonds.", "method": {"program": "PySCF 2.15.1, in Gaussian basis sets with density fitting. Elements beyond Kr have scalar-relativistic core potentials, and lighter ones no relativity.", "search": "The learned potential OrbMol-v2 searched each molecule's shapes, conformers and spins. It sought the path from random guesses with the bonds half made, and by drawing the free molecules together, and followed each saddle down on both sides. Isomers of one complex are taken to interconvert freely.", "structures": "The lowest few forms of each molecule and the lowest path's saddles were relaxed in ωB97X-D3(BJ), in def2-TZVP with def2-SVP on C and H. So were that path's intermediates, and the reactants' complex and the deepest one where the potential binds them by over 34 kJ/mol, in one whole spin. That functional also gave the harmonic vibrations (by finite differences), the dipoles, the Mayer bond orders and the Hirshfeld charges, whose free atoms are spherical, spin-restricted Hartree–Fock ones.", "energies": "Single points on those structures in def2-TZVPD, with no counterpoise correction. ωB97M-V is the main method, and each molecule has the spin that is lowest in it. Open shells are unrestricted, and so is a singlet saddle, pair's complex or molecule with a partly filled d shell, where ωB97X-D3(BJ) finds that lower. Those states were tested for stability only in that functional, from which the others start. The d⁰ molecules of Cr, Ru and Os were tested too, unless a doubt says otherwise, but are taken as open shells only where all four functionals prefer that by 8 kJ/mol or more, since exact exchange favours it. Other singlet molecules are restricted and untested. r²SCAN has no exact exchange, and usually puts barriers too low. Spin–orbit coupling is left out, but for the levels of free O, OH and halogen atoms, which are from separate first-order PBE0 runs in our DFT code.", "CCSD(T)": "On restricted Hartree–Fock orbitals with a frozen core, in def2-TZVPP, plus MP2's change on going to def2-QZVPP. It isn't extrapolated to a complete basis. Transition metals' outer s and p shells, and the d shells of Ga to Br and In to I, are correlated in these valence bases with no counterpoise correction, which overbinds their saddles and complexes (by up to 26 kJ/mol, or 39%, in a few tests in MP2).", "thermal_terms": "Ideal gases at 1 bar, of rigid rotors with unscaled harmonic vibrations, each in one conformer. The entropy of modes under about 100 cm⁻¹ is damped by Grimme's formula. All the methods share these terms.", "rates": "Transition-state theory from the free reactants over each saddle, with Eckart's tunnelling. That is in series with their meeting, as hard spheres 5 Å across, and with the products' parting, by detailed balance with such a meeting (or for a single product, with its falling apart at kT/h). They're forward rates, in the limit of high pressure, with any complex in a steady state. An error of 10 kJ/mol changes one eightfold at 300 °C. The shared entropies' error can be tenfold too, and isn't in the spread."}, "known_errors": ["Against measurements on small molecules, ωB97M-V missed three of our five marks. Its reaction enthalpies are off by 7 kJ/mol on average (8%) in 27 cases with no transition metal, which passed, and by 20 (24%) in 14 with one, which missed. Its 16 rates of abstraction are off threefold on average, which passed. Its 12 other rates are off twentyfold, and their changes between like cases by 106%, which missed. The worst are its only two of transition metals: Ti(NMe2)4 with NH3 is ten million times too slow, for no known reason, and Fe(CO)4 with H2, which changes spin, 20,000 times too fast. Its 20 activation energies are off by 7 kJ/mol (42%), which missed. In that order CCSD(T), which lacks that Ti case, is off by 6%, 16%, elevenfold, eightfold and 21%. Four more cases have no calculated rate. Nearly all the rates are of silanes and germanes, and none is of Mo, W, Ru, Rh or Ir, nor of an exchange between centres, a silylation, an addition to an oxo or a transfer of O.", "In 47 random cases with a rate, most of them small, a separate search from other random starts gave one over ten times higher in 1 (2%), by 300,000 times, and over ten times lower in 2.", "DFT refines only the potential's lowest saddle for a stage, unless that fails. "], "molecules": {"Mo(CO)5": {"spin": "singlet", "charges_e": ["Mo +0.27"], "dipole_D": 2.78, "symmetry_number": 4}, "H2S": {"spin": "singlet", "reacting_bonds": ["S–H 1.34 Å, order 0.99"], "charges_e": ["S -0.13"], "dipole_D": 1.16, "symmetry_number": 2}, "MoH(SH)(CO)5": {"spin": "singlet", "reacting_bonds": ["Mo–S 2.49 Å, order 1.00", "Mo–H 1.71 Å, order 0.70"], "charges_e": ["Mo +0.24"], "dipole_D": 2.11, "symmetry_number": 1}}, "the_parted_bond_in_the_product": "S–H 4.02 Å, order 0.02", "reaction_enthalpy_at_298_K_kJ_mol": {"ωB97M-V": -51.1, "PW6B95-D3(BJ)": -31.1, "PBE0-D3(BJ)": -36.3, "r²SCAN-D4": -33.1, "CCSD(T)": -48.9, "range": "20.0 kJ/mol, 50% of their mean size", "signs": "agree"}, "of_which_zero_point_kJ_mol": 4.4, "reaction_entropy_at_298_K_J_mol_K": -136.6, "ωB97M-V_reaction_free_energy_at_1_bar_kJ_mol": {"100 °C": 0.1, "200 °C": 13.8, "300 °C": 27.3, "400 °C": 40.6}, "paths": [{"whole_spin": "singlet", "tries": 192, "path": "The lowest found. A lower one may exist.", "stages": [{"saddle_between": "the reactants' complex and the product, by descents in DFT", "imaginary_mode_cm-1": "710i", "enthalpy_over_the_free_reactants_at_298_K_kJ_mol": {"ωB97M-V": -4.5, "PW6B95-D3(BJ)": 4.8, "PBE0-D3(BJ)": -2.1, "r²SCAN-D4": -2.5, "CCSD(T)": -10.3, "range": "15.1 kJ/mol, of values near zero", "signs": "differ"}, "of_which_zero_point_kJ_mol": -0.1, "entropy_at_298_K_J_mol_K": -137.1, "parting": ["S–H 1.99 Å, order 0.21"], "forming": ["Mo–S 2.54 Å, order 0.83", "Mo–H 1.71 Å, order 0.58"], "other_bonds_between_the_two": ["C–H 1.79 Å, order 0.15"], "charge_on_the_first_reactants_atoms_e": 0.17, "structure_Å": "Mo 0.00 0.00 0.00; C -1.73 -0.84 -0.72; O -2.69 -1.27 -1.15; C 0.36 -1.83 1.06; O 0.60 -2.78 1.64; C -0.57 1.59 -1.07; O -0.90 2.51 -1.67; C 1.12 -0.69 -1.58; O 1.77 -1.05 -2.44; C -0.94 0.80 1.65; O -1.44 1.27 2.56; S 2.16 0.58 1.21; H 0.93 1.43 -0.10; H 3.05 0.50 0.20"}], "lowest_complexes_found": [{"what": "the reactants' complex", "enthalpy_over_the_free_reactants_at_298_K_kJ_mol": {"ωB97M-V": -94.3, "PW6B95-D3(BJ)": -95.0, "PBE0-D3(BJ)": -101.6, "r²SCAN-D4": -97.0, "range": "7.3 kJ/mol, 8% of their mean size", "signs": "agree"}, "entropy_at_298_K_J_mol_K": -137.8, "parting": ["S–H 1.34 Å, order 0.95"], "forming": ["Mo–S 2.55 Å, order 0.54", "Mo–H 3.21 Å, order 0.00"], "charge_on_the_first_reactants_atoms_e": -0.2}]}], "rates": {"°C": [100, 200, 300, 400], "log10_rate_constant_cm3_per_molecule_and_s": {"ωB97M-V": [-13.0, -12.9, -12.9, -12.8], "PW6B95-D3(BJ)": [-14.1, -13.9, -13.6, -13.5], "PBE0-D3(BJ)": [-13.4, -13.3, -13.2, -13.0], "r²SCAN-D4": [-13.3, -13.2, -13.0, -12.9], "CCSD(T)": [-12.2, -12.3, -12.3, -12.3], "range": [1.9, 1.6, 1.3, 1.2]}, "ωB97M-V_log10_chance_per_collision": [-3.6, -3.6, -3.6, -3.5], "ωB97M-V_limited_at_300_°C_by": "a saddle", "ωB97M-V_tunnelling_factor_at_the_highest_saddle": [1.0, 1.0, 1.0, 1.0]}, "doubts": ["A single product has to lose its energy in collisions, so at a reactor's low pressure the rate can be far lower, or the product may fall apart in another way.", "Some of these results are doubtful; see the notes after them."], "notes_on_the_results": {"doubts": ["Its highest saddle lies below the free reactants in electronic energy, where transition-state theory overstates the rate. No barrier was sought on the way into the complex before it.", "The product's values are for its lowest isomer, whose new ligands are 146° apart. The path may end in a higher isomer that has them side by side, and no way between the two was sought."]}, "run_times": ["search over shapes, conformers and spins, with the learned potential OrbMol-v2, 3 runs (3 to 14 atoms): 6 to 77 s each on 4 vCPUs (AMD EPYC, Intel Xeon).", "ωB97X-D3(BJ) relaxations and vibrations, and single points in four functionals, in PySCF (11 atoms): 1,636 s on 8 vCPUs (AMD EPYC).", "ωB97X-D3(BJ) relaxations and vibrations, and single points in four functionals, in PySCF (3 atoms): 7 s on 4 vCPUs (Intel Xeon).", "ωB97X-D3(BJ) relaxations and vibrations, and single points in four functionals, in PySCF (14 atoms): 3,356 s on 16 vCPUs (Intel Xeon).", "search for a reaction's path, with the learned potential OrbMol-v2, 2 runs (14 atoms): 391 to 497 s each on 16 vCPUs (AMD EPYC).", "ωB97X-D3(BJ) saddle search and vibrations, and single points in four functionals, in PySCF (14 atoms): 3,135 s on 16 vCPUs (AMD EPYC).", "ωB97X-D3(BJ) relaxation of a complex, its vibrations, and single points in four functionals, in PySCF (14 atoms): 2,603 s on 16 vCPUs (AMD EPYC).", "CCSD(T) in a triple-zeta basis, and MP2 in that and a quadruple-zeta one, in PySCF, 3 runs (11 to 14 atoms): 2,305 to 8,795 s each on 32 vCPUs (AMD EPYC, Intel Xeon).", "CCSD(T) in a triple-zeta basis, and MP2 in that and a quadruple-zeta one, in PySCF (3 atoms): 4 s on 4 vCPUs (AMD EPYC)."]}